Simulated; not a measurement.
{"formula": "Ti3Mn5B2", "space_group": "P4/mbm", "property": "magnetocrystalline anisotropy and orbital moments", "method": {"name": "r²SCAN with spin–orbit coupling, in the projected form, by second variation, summed by tetrahedra, without the spins' canting", "program": "dft", "known_error": "On 20 ferromagnetic metals in our tests, given their measured structures and orders, it had the measured easy direction for 16 and the anisotropy constant within a factor of two for 10, but another order can reverse its sign. r²SCAN has no unique form for spins that can tilt. On 60 random magnets with small cells, in the DFT code but with smearing, older PAW data and coarser k-meshes, the spin–orbit part in its multicollinear form, which we trust less, differed from the projected form's by a median of 21%, and had the other sign for 6."}, "notes": ["The anisotropy is for 0 K, and includes the dipolar energy. We haven't tested the orbital moments against measurements.", "An element's sites are numbered as they come in the structure.", "The remaining notes are on the crystal's structure and ground state.", "r²SCAN can give a metal moments that are too large, or that the real one lacks, and can choose the wrong order."], "values": {"anisotropy_constant_MJ_per_m3": -0.04, "anisotropy_energy_meV_per_magnetic_atom": -0.006, "easy_plane_at_right_angles_to": "c", "direction_is_clear_of_the_k_point_error": true, "field_that_turns_it_out_of_the_plane_T": 0.12, "spin_magnetisation_T": 0.81, "orbital_moments_μB": {"spins along c": {"Ti1": -0.007, "Ti2": -0.007, "Mn1": 0.012, "Mn2": 0.01}, "spins along a": {"Ti1": -0.01, "Ti2": -0.012, "Mn1": 0.01, "Mn2": 0.009}}}, "structure": {"cell": {"a": 8.762, "c": 3.094}, "sites": [["Ti", "2a", 0, 0, 0], ["Ti", "4g", 0.1718, 0.6718, 0], ["Mn", "2c", 0, 0.5, 0.5], ["Mn", "8j", 0.0701, 0.2195, 0.5], ["B", "4g", 0.3793, 0.8793, 0]], "relaxed_in": "r²SCAN", "starting_structure": "a guess, made by putting other elements into another crystal's structure, and relaxing or resizing it with learned potentials"}, "ground_state": {"method": "r²SCAN", "program": "dft", "energy_above_hull_meV_per_atom": null, "magnetic_order": "ferrimagnetic"}, "notes_on_the_results": {"notes": ["Spin–orbit coupling is added to the collinear state by second variation. In r²SCAN the spin moments within atomic spheres are Ti1 −0.73, Ti2 −0.77, Mn1 1.96, Mn2 2.30, B −0.18 μB. The magnetic atoms are taken to be those of Mn1 and Mn2.", "The spins lie in the plane at right angles to c. Along c they cost 0.0060 meV per magnetic atom more, so K = −0.040 MJ/m³, to within about 0.011 from the k-points and how they are summed.", "In meV per magnetic atom, the energy along a less that along c is made of +0.0066 from spin–orbit coupling in second variation with smearing, −0.0002 from removing the smearing and −0.0124 from the dipolar fields between the atoms (without a sample's shape). Half the change in each element's spin–orbit energy is Ti −0.0025, Mn +0.0084, B +0.0001. That splits what two elements cause together equally between them, and would add up to the first part if second order were exact.", "Orbital moments are means over a site's atoms, projected on orthogonalised (Löwdin) atomic orbitals, in second variation, and positive where parallel to the atom's spin.", "As a magnet it has no easy axis, and so no magnetic hardness.", "The dipolar part is summed over the spin density of the run without spin–orbit coupling. It leaves out each atom's field on itself, taking an atom to be all the points that lie nearest to it. With touching spheres as the atoms, it would be −0.0110 meV per magnetic atom, in place of −0.0124.", "In its projected form, r²SCAN sees the spin density only along the direction that is being tested, so a tilt of the spins away from that direction has no exchange field. Symmetry lets the spins cant when they lie along some of these directions. The projected form leaves out the energy of that canting, which can exceed the whole anisotropy, and reverse its sign.", "The finest k-mesh has 1,296 points. The directions' energies are summed on it by tetrahedra, which have no smearing but converge more slowly with the k-mesh. The density, the spin and orbital moments and the elements' shares have a Gaussian smearing of 0.1 eV. The PAW data and the cutoff, of 528 eV, are the defaults of the DFT code.", "The remaining notes are on the crystal's structure and ground state.", "The energy above the hull isn't given."]}, "run_times": {"this_property": ["r²SCAN single point (20 atoms, 162 k-points, spin-polarised): 46 s on 8 vCPUs (Intel Xeon).", "NumPy and SciPy, dipolar sum over the spin density: 14 s on 8 vCPUs (Intel Xeon).", "r²SCAN single point with force-theorem magnetic anisotropy, continued from the converged state (20 atoms, 162 k-points, 1,296-point k-mesh for the non-self-consistent bands, spin-polarised): 8.7 min on 8 vCPUs (Intel Xeon).", "Together these used 78 vCPU-minutes."]}}